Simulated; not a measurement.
{"film": "amorphous In–Ga–Zn oxide (In:Ga:Zn = 1:1:2)", "defect": "a doubly ionised oxygen vacancy", "series": "Oxygen vacancies in whole cells of amorphous In–Ga–Zn oxides, from film to film", "method": "Plane-wave PAW DFT in our DFT code, at the one k-point (¼, ¼, ¼) and at the film's own fixed lattice. r²SCAN found the structures, with the middle of a smooth cutoff at 330 eV in the searches and then at 540 eV. HSE06, DD-PBE0 and HISS are single points at those structures, at 510 eV. DD-PBE0 has 1/ε∞ = 0.28 of exact exchange, by the film's calculated ε∞, and HISS is a double range-separated hybrid. An even number of electrons was relaxed without spin, and then tested for a lower magnetic state in r²SCAN, but not in the hybrids. \"HSE06, relaxed\" has each structure converged again in HSE06. The search alone was at the k-point (½, ½, ½). A site is named by the metals about its O in the perfect film. A vacancy's site is the O's place that is left over when all O are matched to those by the least movement. The vacancy was relaxed at every O, and again with each near O halfway into it. Further starts came from a learned potential, which relaxed nine hard shakes at every O, and annealed the 16 lowest sites for 16 ps at up to 900 K. The neutral vacancy was relaxed at every O and about the lowest ionised forms, with metals drawn together, but had no anneal of its own, which may raise the level. A neutral form counts only if it keeps its electrons, though one that gives them to the conduction band may lie lower. A minimum or a hop wasn't kept if its atoms that move over 0.5 Å (16 or more, for a neutral form) form a chain across the cell, and so join their own images. A glass can relax for good when it's disturbed. So at low or limiting minima the defect was undone and the film relaxed, and any gain of over 0.05 eV was added back there, and at each minimum that is nearer to that film than to the first. That test can miss a gain, so a low site may still owe some of its depth to one. It can also find a gain that a form hadn't taken, which puts that form too high. A vacancy's O was put back in its own place and in other holes, 24 of them for the lowest sites. Hops between those minima were then tried in rounds, the likeliest to carry the flow first, by nudged elastic bands, and each saddle was converged and relaxed down both sides. It gets the lesser of their gains, and lies no lower than either. A converged elastic band also joins its own ends, at its top, and a low one that failed to was run longer, with twice the images. A band can step over a narrow saddle or a gain, or pass through a minimum or a hop that spans the cell, and so may join its ends too low. A minimum's chain across the cell was counted from the first film. But once the search had ended, up to two refused minima of charge +2 were tested further, if they lay over 0.05 eV under the lowest and had no chain as counted from a film that had relaxed for good. Each was kept if it stayed that low after more tests for a gain, and also after allowing for its change against plain vacancies in a cell four times as large. A gain that those tests found was also added back at any kept minimum that is nearer to its film than to every earlier one. The long-range barrier is the top of the lowest way that was found from a site to its own periodic image, over the cell's lowest site, without the zero-point energy. The diffusivity D is that of one defect in equilibrium on the whole periodic network, as the mean of three axes. The search aims at the lowest way in any direction, so D is often that of one channel, which repeats from cell to cell. Rates are from harmonic transition-state theory with quantum modes and no thermal expansion, times Skodje and Truhlar's tunnelling factor for a parabolic barrier. A prefactor is one saddle's rate divided by exp(−barrier/kT), so it includes the zero-point energy, which the barrier leaves out. Every method's rate has r²SCAN's prefactor, in which any other mode within 15 cm⁻¹ of zero counts as 15. The modes are the whole cell's, at the search's settings. A site's share of the time includes its vibrations' free energy, and a rate from the lowest site counts only for that site's share. Only the sites and saddles that matter most were converged at 540 eV, and have their own hybrids and modes. The rest keep the search's energies, moved as those moved on average, though a hybrid can reorder them by a few tenths of an eV. A linear fit of ours, of the hybrids' energies to interatomic distances, then picked any further minima of charge +2 that a hybrid might put under the lowest, and up to three of those were converged too. One was passed over if it lay in another relaxed film, or if its own or a neighbour's undoing showed a gain in r²SCAN, or by that fit one of over half its depth in a hybrid. No value is the fit's. It also picked saddles to converge, where their assumed heights made a hybrid's way across seem too low or too high. A step's free energy is never taken as lower than that of either end. Where unconverged minima more than halved D in that way, the weightiest were converged too. A missed hop would make D too low, and a missed deeper site too high. A real film also has rarer and deeper sites than one cell, and other defects that trap, so fewer defects should move more slowly there. A formation energy has the Fermi level at the same method's conduction edge, with the atoms at rest, counts O from ½O₂ and H from ½H₂, and has Kumagai and Oba's correction for a charge's images, as the mean over the cell's converged structures at that charge. The level is the Fermi level at which the lowest forms that were found at the two charges tie, wherever they lie in the cell. It's counted from that edge, so one in the gap is negative. D is the vacancy's, as the net flow of O that it carries, and not a tracer's. D at the edge is for the Fermi level at the conduction edge, if the ionised vacancy freely becomes the cell's lowest neutral one, which is assumed not to move. That one's hops would raise it, and a lower neutral form would lower it. It leaves out the charge +1, and the change in vibrations between those two. In, Ga and Zn count as bonded to O within 2.65, 2.35 and 2.5 Å, and to H within 2.45, 2.2 and 2.25. A bond to O is broken or made if it passes that by 0.15 Å on both sides.", "film's_making": "The film is modelled by 8 cubic, periodic and stoichiometric cells of 162 atoms, with no surface and no hydrogen of their own. A learned potential cooled each from a melt, at 30 K/ps from 1,900 to 700 K, at no pressure. Most compositions were cooled more slowly, but those like this one then tend to crystallise. r²SCAN relaxed the cells to zero pressure, though a cube keeps a shear stress of about 1 GPa, and aged them: it put a vacancy (neutral, and +2) or a proton at each O, or a hydride beside each metal atom, relaxed, undid that and relaxed again, and kept any form that was over 0.04 eV lower with no O–O or metal–metal bond. A wider search can still find lower ones. A sputtered or ALD film isn't made so, and its structure may differ.", "known_errors": "An ionised vacancy's change fills much of so small a cell, so one cell's figures are rough. In six cells of different compositions, r²SCAN's search went on with more starts at every O, about 65% more hops and a longer anneal at 1,000 K. That found a lower way across in three, by 0.10 to 0.32 eV, and moved the barrier by 0.13 eV (root mean square; 9%) and D at 300 °C by 0.9 of a decade. In 12 cells the lowest site and the two weightiest saddles were converged again in a cell eight times as large, in r²SCAN at the lower cutoff and with no new search. The heights of 19 saddles moved by 0.27 eV (root mean square; 19% of the mean barrier), and by up to 0.8, while 5 didn't converge. None of those cells was of lowered density. A minimum that is nearer to several relaxed films than to the first takes the greatest of their gains, which may be too much. At the search's own sites every method takes r²SCAN's gain, which the lowest has in about a third of the cells. Some of a site's depth in a hybrid may be a gain of the film's that r²SCAN lacks. The remaining tests were of single hops in such films. At the full cutoff and with opposite finite differences, 12 hops' r²SCAN prefactors moved by 0.08 of a decade (root mean square; 20%), but the harmonic approximation itself wasn't tested. At the same structures, 31 r²SCAN barriers differed in VASP by 0.05 eV (root mean square; 6%). Against the RPA at the same structures, 36 barriers of defects with H were on average 12% lower in r²SCAN, and 7 to 8% in HSE06 and DD-PBE0, while HISS's scattered by 12%. For 24 of bare vacancies, the root mean square difference was 5% in HSE06 and DD-PBE0, 10% in r²SCAN and 14% in HISS.", "lab_check": "We found no measured barrier or rate that is known to be this defect's, so these values are unchecked. Models of films' anneals and transistors' drift that were built on like calculations have missed their tests against measurements.", "cell": {"name": "cell 1", "atoms": "In18 Ga18 Zn36 O90", "side_Å": 12.81, "film's_density_g/cm³": 5.67, "defects_per_cm³": "5e+20"}, "search": "637 relaxations and 675 tried hops gave 640 minima and 316 saddles that were kept. Of those, 7 sites and 8 tops were converged at 540 eV and kept, which in r²SCAN at 300 °C have 100% of the defect's time and 61% of the resistance. The main ones are given.", "lowest_sites": [{"site": "O 139 (InZn3)", "film's_change": {"furthest_move": "Zn by 1.55 Å", "move_over_0.5_Å": "5 Zn, 12 O, 3 In and 2 Ga", "bonds_broken": "2 In–O, 1 Ga–O and 4 Zn–O", "bonds_made": "5 In–O, 3 Ga–O and 6 Zn–O"}, "over_the_lowest_eV": {"r²SCAN": 0.0, "HSE06": 0.09, "DD-PBE0": 0.12, "HISS": 0.34, "HSE06, relaxed": 0.04}, "share_of_the_defect's_time_in_r²SCAN": {"100 °C": "2%", "400 °C": "1%"}, "notes": ["Here or in a minimum beside it the film itself has relaxed for good, for which 0.15 eV, from the search, was added to every method's energy."]}, {"site": "O 125 (GaZn2)", "film's_change": {"furthest_move": "O by 1.74 Å", "move_over_0.5_Å": "7 O, 6 Zn, 2 In and 1 Ga", "bonds_broken": "3 In–O and 5 Zn–O", "bonds_made": "1 In–O, 2 Ga–O and 6 Zn–O"}, "over_the_lowest_eV": {"r²SCAN": 0.04, "HSE06": 0.0, "DD-PBE0": 0.0, "HISS": 0.04, "HSE06, relaxed": 0.0}, "share_of_the_defect's_time_in_r²SCAN": {"100 °C": "0%", "400 °C": "0%"}, "notes": ["Here or in a minimum beside it the film itself has relaxed for good, for which 0.14 eV, from the search, was added to every method's energy."]}, {"site": "O 139 (InZn3)", "film's_change": {"furthest_move": "O by 1.79 Å", "move_over_0.5_Å": "9 O, 5 Zn, 1 In and 2 Ga", "bonds_broken": "3 In–O, 1 Ga–O and 4 Zn–O", "bonds_made": "4 In–O, 2 Ga–O and 7 Zn–O"}, "over_the_lowest_eV": {"r²SCAN": 0.05, "HSE06": 0.15, "DD-PBE0": 0.19, "HISS": 0.47, "HSE06, relaxed": 0.14}, "share_of_the_defect's_time_in_r²SCAN": {"100 °C": "98%", "400 °C": "98%"}, "notes": ["Here or in a minimum beside it the film itself has relaxed for good, for which 0.14 eV, from the search, was added to every method's energy."]}, {"site": "O 125 (GaZn2)", "film's_change": {"furthest_move": "O by 1.73 Å", "move_over_0.5_Å": "6 O, 4 Zn, 1 In and 1 Ga", "bonds_broken": "3 In–O and 4 Zn–O", "bonds_made": "1 In–O, 1 Ga–O and 4 Zn–O"}, "over_the_lowest_eV": {"r²SCAN": 0.09, "HSE06": 0.01, "DD-PBE0": 0.0, "HISS": 0.0, "HSE06, relaxed": 0.01}, "share_of_the_defect's_time_in_r²SCAN": {"100 °C": "0%", "400 °C": "0%"}, "notes": ["Here or in a minimum beside it the film itself has relaxed for good, for which 0.14 eV, from the search, was added to every method's energy."]}], "lowest_way_across_in_r²SCAN": {"steps": 19, "sites": "O 74 (InZn3), O 102 (InGaZn2), O 74 (InZn3), O 93 (InGa2), O 135 (In2Ga), O 139 (InZn3), O 125 (GaZn2), O 74 (InZn3)"}, "limiting_steps": [{"step": "O moves into the vacancy", "top": "a saddle", "sites": ["GaZn2", "InZn3"], "O_moves_Å": 1.57, "film's_change": {"furthest_move": "O by 1.57 Å", "move_over_0.5_Å": "7 O and 4 Zn", "bonds_broken": "2 In–O, 1 Ga–O and 6 Zn–O", "bonds_made": "2 Ga–O and 4 Zn–O"}, "moving_O's_metals": "Zn at 1.91 Å (4 O), Zn at 2.13 Å (5 O), In at 2.14 Å (6 O)", "atoms_within_3.5_Å_of_the_moving_O_xyz": "O 0.00 0.00 0.00; Zn 1.46 0.18 1.22; Zn -0.89 -1.93 -0.01; In -0.63 1.77 -1.02; Ga 0.68 -0.43 -2.32; O 0.15 -2.07 -1.68; O 1.37 1.44 -1.95; O -0.93 0.43 -2.87; O -2.62 1.67 -0.21; O 0.59 0.28 3.08; O -0.54 3.07 0.90; O -1.71 -2.01 1.91; Zn 2.91 1.39 -0.86; O 2.55 1.88 1.07; O 2.86 -1.15 1.39", "imaginary_wavenumber_cm⁻¹": 83, "over_the_lowest_site_eV": {"r²SCAN": 1.3, "HSE06": 1.36, "DD-PBE0": 1.39, "HISS": 1.57, "HSE06, relaxed": 1.36}, "prefactor_from_r²SCAN's_lowest_site_THz": {"100 °C": 130.0, "200 °C": 140.0, "300 °C": 150.0, "400 °C": 160.0}, "share_of_the_network's_resistance_in_r²SCAN": {"100 °C": "48%", "400 °C": "17%"}, "sets_the_barrier_in": ["r²SCAN", "HSE06", "DD-PBE0", "HISS", "HSE06, relaxed"]}, {"step": "the film rearranges about the defect", "top": "a saddle", "sites": ["InGa2"], "O_moves_Å": 1.01, "film's_change": {"furthest_move": "O by 1.01 Å", "move_over_0.5_Å": "6 O, 1 In and 1 Zn", "bonds_broken": "1 In–O and 2 Zn–O", "bonds_made": "1 In–O and 1 Zn–O"}, "moving_O's_metals": "Ga at 1.81 Å (4 O), Zn at 1.93 Å (4 O), Zn at 2.07 Å (5 O)", "atoms_within_3.5_Å_of_the_moving_O_xyz": "O 0.00 0.00 0.00; Ga 0.35 -1.10 -1.40; Zn -1.16 0.63 1.42; Zn 1.07 1.74 -0.34; O -0.35 2.33 1.54; In -1.57 -2.24 0.66; O 1.54 1.05 -2.13; O -0.37 -2.77 -0.86; O -0.59 -0.65 -2.95; O -1.89 -1.03 2.32; O 1.95 -1.92 -1.83; O -3.13 0.88 0.74; O 2.57 2.00 1.07", "imaginary_wavenumber_cm⁻¹": 69, "over_the_lowest_site_eV": {"r²SCAN": 1.13, "HSE06": 1.16, "HISS": 1.39, "HSE06, relaxed": 1.16}, "prefactor_from_r²SCAN's_lowest_site_THz": {"100 °C": 58.0, "200 °C": 68.0, "300 °C": 75.0, "400 °C": 79.0}, "share_of_the_network's_resistance_in_r²SCAN": {"100 °C": "18%", "400 °C": "17%"}}, {"step": "the film rearranges about the defect", "top": "a saddle", "sites": ["InGa2"], "O_moves_Å": 1.03, "film's_change": {"furthest_move": "O by 1.03 Å", "move_over_0.5_Å": "3 O", "bonds_broken": "1 In–O", "bonds_made": "1 In–O, 1 Ga–O and 1 Zn–O"}, "moving_O's_metals": "Zn at 1.86 Å (4 O), Zn at 1.89 Å (4 O), Zn at 1.94 Å (5 O)", "atoms_within_3.5_Å_of_the_moving_O_xyz": "O 0.00 0.00 0.00; Zn -0.98 1.59 0.07; Zn 0.13 -0.90 -1.65; Zn 0.82 -1.24 1.25; Ga 2.49 1.25 0.08; O 2.58 -0.27 1.05; O -0.96 -2.26 1.41; In -2.54 -0.89 1.14; O -1.39 -0.08 -2.67; O -2.99 0.50 -0.27; O 1.85 1.88 -1.60; O -0.78 2.37 1.84; O 0.70 -0.42 3.08; O 0.07 -2.99 -1.40; O 1.42 -0.55 -3.05", "imaginary_wavenumber_cm⁻¹": 109, "over_the_lowest_site_eV": {"r²SCAN": 1.13, "HSE06": 1.09, "DD-PBE0": 1.09, "HISS": 1.14, "HSE06, relaxed": 1.08}, "prefactor_from_r²SCAN's_lowest_site_THz": {"100 °C": 4.3, "200 °C": 6.4, "300 °C": 8.0, "400 °C": 9.2}, "share_of_the_network's_resistance_in_r²SCAN": {"100 °C": "8%", "400 °C": "16%"}, "notes": ["Here or in a minimum beside it the film itself has relaxed for good, for which 0.13 eV, from the search, was added to every method's energy."]}], "long-range_barrier_eV": {"r²SCAN": 1.3, "HSE06": 1.36, "DD-PBE0": 1.39, "HISS": 1.57, "HSE06, relaxed": 1.36}, "its_range_across_methods": {"eV": 0.27, "percent_of_their_mean": 19}, "plainly_relaxed_vacancies_over_the_lowest_site_in_r²SCAN_eV": {"least": 0.49, "median": 1.74}, "level_(+2/0)_between_the_lowest_forms,_from_the_conduction_edge_eV": {"r²SCAN": 0.14, "HSE06": -0.09, "DD-PBE0": -0.5, "HISS": -0.39, "HSE06, relaxed": -0.13}, "diffusivity": {"100 °C": {"log10_of_D_in_cm²/s": {"r²SCAN": -19.2, "HSE06": -18.3, "DD-PBE0": -18.5, "HISS": -20.0, "HSE06, relaxed": -18.5}, "range_in_decades": 1.7, "log10_of_D_at_the_edge": {"r²SCAN": -19.2, "HSE06": -18.9, "DD-PBE0": -31.0, "HISS": -30.3, "HSE06, relaxed": -19.9}}, "200 °C": {"log10_of_D_in_cm²/s": {"r²SCAN": -15.7, "HSE06": -14.9, "DD-PBE0": -15.0, "HISS": -15.6, "HSE06, relaxed": -15.0}, "range_in_decades": 0.8, "log10_of_D_at_the_edge": {"r²SCAN": -15.7, "HSE06": -15.1, "DD-PBE0": -24.4, "HISS": -23.7, "HSE06, relaxed": -15.6}}, "300 °C": {"log10_of_D_in_cm²/s": {"r²SCAN": -13.4}, "range_in_decades": 0.6, "log10_of_D_at_the_edge": {"r²SCAN": -13.4}}, "400 °C": {"log10_of_D_in_cm²/s": {"r²SCAN": -11.9, "HSE06": -11.3, "DD-PBE0": -11.3, "HISS": -11.0, "HSE06, relaxed": -11.4}, "range_in_decades": 0.8, "log10_of_D_at_the_edge": {"r²SCAN": -11.9, "HSE06": -11.3, "DD-PBE0": -17.1, "HISS": -16.5, "HSE06, relaxed": -11.5}}}, "Arrhenius_fit_of_D": {"activation_energy_eV": {"r²SCAN": 1.22, "HSE06": 1.16, "DD-PBE0": 1.18, "HISS": 1.49, "HSE06, relaxed": 1.18}, "log10_of_D0_in_cm²/s": {"r²SCAN": -2.7, "HSE06": -2.6, "DD-PBE0": -2.5, "HISS": 0.2, "HSE06, relaxed": -2.5}}, "notes": ["The defect was undone at 49 minima of charge +2, and gains of up to 0.97 eV were added back at 128 of all 640. Without that, r²SCAN's barrier in the search would be 1.45 eV and not 1.30.", "In the search's r²SCAN a refused minimum lay 0.30 eV (23% of the long-range barrier) under the lowest site, in a film that had relaxed for good, with the gain that was then known added back. It wasn't kept, as its own or a neighbouring minimum's test found a still lower film, though it may not have taken all that gain.", "In the search's r²SCAN a refused minimum lay 0.10 eV (8% of the long-range barrier) under the lowest site, in a film that had relaxed for good, with the gain that was then known added back. It wasn't kept, as its own or a neighbouring minimum's test found a still lower film, though it may not have taken all that gain.", "After those tests another refused minimum of that sort lay 0.24 eV (18% of the long-range barrier) under the lowest that is kept, in the search's r²SCAN. It didn't have the full tests, which most such minima fail."], "run_times": ["rough r²SCAN relaxations of a search, in our DFT code, 217 runs (162 atoms): 8 to 40 s each on one H200.", "rough r²SCAN searches for saddles, from guesses or nudged elastic bands, with their descents, in our DFT code, 220 runs (161 atoms): 26 to 205 s each on one H200.", "rough r²SCAN searches for saddles, from guesses or nudged elastic bands, with their descents, in our DFT code, 5 runs (161 atoms): 41 to 128 s each on one H100.", "rough r²SCAN relaxations of a search, in our DFT code, 5 runs (162 atoms): 23 to 28 s each on one H100.", "rough r²SCAN nudged elastic bands with twice the images, and their saddles and descents, in our DFT code, 8 runs (161 atoms): 44 to 81 s each on one H200.", "rough r²SCAN relaxations of a search, in our DFT code, 35 runs (162 atoms): 65 to 1,629 s each on 4 vCPUs (AMD EPYC, Intel Xeon).", "rough r²SCAN relaxations of a search, in our DFT code, 51 runs (162 atoms): 44 to 922 s each on 8 vCPUs (AMD EPYC, Intel Xeon).", "r²SCAN relaxation and single point, in our DFT code, 8 runs (161 atoms): 11 to 16 s each on one H200.", "single points in HSE06, DD-PBE0, HISS, with the search for lower states, in our DFT code, 15 runs (161 atoms): 37 to 60 s each on one H200.", "HSE06 relaxation and single point, in our DFT code, 8 runs (161 atoms): 20 to 29 s each on one H200.", "the whole cell's rough r²SCAN force constants, by finite differences, in our DFT code, 14 runs (161 atoms): 112 to 143 s each on one H200.", "r²SCAN saddle search and single point, in our DFT code, 7 runs (161 atoms): 14 to 19 s each on one H200.", "HSE06 saddle search and single point, in our DFT code, 7 runs (161 atoms): 26 to 39 s each on one H200.", "the molecule O₂ in each method, in our DFT code (2 atoms): 54 s on one H200."]}